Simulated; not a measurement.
{"formula": "Cs2CeGe3O9", "space_group": "P6_3/m", "property": "Bader charges", "method": {"name": "r²SCAN, with Bader's analysis of the density", "program": "our DFT code", "known_error": "In our tests on over 100 crystals, our DFT code's and VASP's mean charges of an element differed by 0.01 e in the median, and by about 0.3 e at most, in perchlorates, where our DFT code's match a calculation with all the electrons."}, "notes": ["Sites are numbered by element in the order of the structure's list, and are given only where an element's atoms differ by 0.05 e or more.", "A Bader charge is not an oxidation state: in a salt it's usually smaller, and in an alloy it also counts how the atoms share the space.", "Our own script averages the atoms' charges, and gives any maximum of the density on a bond between two like atoms of a non-metal or metalloid to those atoms.", "The remaining notes are on the crystal's structure and ground state.", "The gap in r²SCAN is typically 20 to 30% too narrow, by our tests."], "structure": {"cell": {"a": 7.529, "c": 11.065}, "sites": [["Cs", "4f", "1/3", "2/3", 0.0593], ["Ce", "2b", 0, 0, 0], ["Ge", "6h", 0.3872, 0.1368, 0.25], ["O", "6h", 0.4901, 0.4062, 0.25], ["O", "12i", 0.0334, 0.7747, 0.6163]], "relaxed_in": "r²SCAN", "starting_structure": "a guess, made by putting other elements into another crystal's structure, and relaxing or resizing it with learned potentials"}, "values": {"mean_charges_e": {"Cs": 0.89, "Ce": 2.5, "Ge": 2.47, "O": -1.3}, "charges_of_unlike_sites_e": {"O1": -1.33, "O2": -1.28}, "mean_basin_volumes_Å3": {"Cs": 36.4, "Ce": 15.9, "Ge": 8.1, "O": 17.6}}, "ground_state": {"method": "r²SCAN", "program": "our DFT code", "energy_above_hull_meV_per_atom": 0, "magnetic_order": "none"}, "run_times": {"this_property": ["Our DFT code, r²SCAN single point with Bader charges (30 atoms, 100 k-points): 16 s on 16 vCPUs (Intel Xeon)."]}}